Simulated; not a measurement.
{"material": "C2/c Ta₆S(001) on Cmc2₁ Y₃GaO₆(110)", "family": "metals on semiconductors and insulators", "design": {"substrate": "Y3GaO6", "film": "Ta6S", "fit": 1}, "method": "One abrupt interface between two stoichiometric slabs in vacuum, at 0 K, with the film strained to the substrate. Indices are on the axes of each space group's standard setting. Each crystal was relaxed beforehand in r²SCAN+rVV10 in VASP. The learned potential PET-MAD ranked its faces and endings, and with D3 chose the arrangement, and but for magnetic metals and some other magnets set the film's thinning and inner displacements and each slab's far face, which DFT holds as they are. r²SCAN+rVV10 in our DFT code (PAW, 480 eV, dipole correction) relaxed up to 6 Å on each side of the interface, and the same atoms of each slab alone, for up to three pairs of endings. The values are those of the pair with the highest work of separation less the cost of its two cuts, which is the potential's less what the bare slabs gain in DFT. Band edges are those of the unstrained bulk crystals in HSE06, plus any spin–orbit shift from r²SCAN in VASP, lined up by the atoms' potentials in each slab's middle, and followed to the interface along any field there.", "check_against_measurements": {"summary": "The barriers were compared with published measurements on 249 pairs, whatever face was measured and with a pair's two barriers related by its measured gap, and were 0.45 eV off for electrons and 0.53 for holes (root mean square), with the largest misses on wide gaps. Their differences between two substrates under one metal beat predicting none, though for electrons only narrowly without the gaps of over 5 eV, but those between two metals on one substrate didn't: they were 0.44 eV off against 0.38, though 70% of those measured at 0.2 eV or more had the right sign. The works were compared with those of 62 pairs, mostly from liquid drops on ceramics or glass and then raised by 28% (the median by which the solid metals' calculated surface energies exceed their liquids' measured surface tensions), and were 0.76 J/m² too high on average, most of all on nitrides, SiC and diamond, and their differences were worse than predicting none (1.04 against 0.54 J/m²). The dipole is unchecked. Where two metals' barriers were calculated to differ by 0.65 eV or more, the measured difference was typically a third of that, so a ranking of metals is the calculation's, and may not hold in real contacts. The 25 electron barriers that were calculated at 0.6 eV or less, with 1.5 eV or more for holes, were 0.5 eV too low on average. About a fifth of the library was added after this comparison: most of its magnets, ordered alloys and semimetals, every crystal of over 24 atoms, and those with Pr, Nd or a noble gas. Eleven electron barriers with those metals, seven of them Cr's, were then 0.77 eV off, or 0.43 without Cr on BN, which was 2.2 eV too low. Three more were stopped unfinished.", "properties": {"electron barrier": {"bar": "missed, with an error in a change of substrate of 0.63 eV, against a bar of 0.40 and 1.31 for predicting no change", "least_change_taken_as_resolved": "0.65 eV"}, "hole barrier": {"bar": "missed, with an error in a change of substrate of 0.80 eV, against a bar of 0.40 and 1.71 for predicting no change", "least_change_taken_as_resolved": "0.8 eV"}}, "failed": {"a barrier's change between two metals on one substrate": "an error of 0.44 eV, against a bar of 0.40 and 0.38 for predicting no change", "work of separation": "an error in a change of 1.04 J/m², against a bar of 0.45 and 0.54 for predicting no change"}}, "known_limit": "Against measurements of liquid metals on crystals with a gap, this method's works of separation did worse than predicting no change. They are those of ideal, clean faces, and can be many times the measured ones, above all on diamond, SiC and nitrides.", "warnings": ["Only those faces of Ta₆S that have small cells were tried, so it may have one of lower energy.", "Nothing tests how far the two crystals would react in time, or whether this interface could be grown. Other faces, endings or oxygen contents can give very different values."], "caution": "Some of these results are doubtful; see the notes after them.", "substrate": {"formula": "Y3GaO6", "space_group": "Cmc2_1", "lattice_lengths_A": [8.82, 11.061, 5.396], "face": "(110)", "cells_in_the_ending": 1, "outer_planes_before_relaxing": "O, YO at 0.4 Å, GaO at 1.1 Å, YO at 1.9 Å", "on_the_relaxed_bare_face": "each element's outermost atom lies at a depth of 0.0 Å for O, 0.3 Å for Y and 0.7 Å for Ga", "hse06_gap_eV": 5.43, "r2scan_rvv10_gap_without_spin_orbit_coupling_eV": 4.34, "spin_orbit_coupling_included": true, "bare_ionisation_energy_eV": 6.37, "bare_electron_affinity_eV": 0.93}, "film": {"formula": "Ta6S", "space_group": "C2/c", "lattice_lengths_A": [14.161, 5.256, 14.791], "face": "(001)", "cells_in_the_ending": 1, "outer_planes_before_relaxing": "Ta, Ta₂ at 1.0 Å, Ta₂ at 1.9 Å, Ta₂ at 2.8 Å (the cut goes through a plane of Ta₂, and leaves it partly filled, with Ta)", "on_the_relaxed_bare_face": "each element's outermost atom lies at a depth of 0.0 Å for Ta and 4.3 Å for S", "note": "The lattice lengths are the unstrained crystal's, and the bare levels the strained film's.", "bare_work_function_eV": 3.69}, "fit": "2 cells of Ta₆S(001) on 2 of Y₃GaO₆(110), with [010] along [001], in 76.3 Å² and 176 atoms; the film is strained by +2.6% and −0.1% in the plane and −0.9% along its normal", "values": {"electron_barrier_eV": 1.33, "hole_barrier_eV": 4.11, "work_of_separation_J_per_m2": 2.35, "shortest_distance_across_A": 2.01, "interface_dipole_eV": 1.43}, "standard_errors": {}, "definitions": {"electron_barrier_eV": "The substrate's conduction edge less the Fermi level.", "hole_barrier_eV": "The Fermi level less the substrate's valence edge.", "work_of_separation_J_per_m2": "The energy to part the interface into two relaxed slabs, with the film still strained.", "shortest_distance_across_A": "The shortest distance between an atom of the substrate and one of the film.", "interface_dipole_eV": "How far joining raises the film's levels against the substrate's, from where a common vacuum level puts them."}, "search": ["the learned potential PET-MAD, with D3's dispersion, relaxed 64 placings of 2 pairs of endings, and has a work of separation of 2.59 J/m² for this one", "Y₃GaO₆ ends, before relaxing and in one cell of its face, in O, YO at 0.4 Å, GaO at 1.1 Å, YO at 1.9 Å", "Ta₆S ends, before relaxing and in one cell of its face, in Ta, Ta₂ at 1.0 Å, Ta₂ at 1.9 Å, Ta₂ at 2.8 Å (the cut goes through a plane of Ta₂, and leaves it partly filled, with Ta)"], "other_endings": ["in the same DFT with Ta₆S ending in Ta, TaS at 0.6 Å, TaS at 1.8 Å, Ta₂ at 2.5 Å (the cut goes through a plane of Ta₂, and leaves it partly filled, with Ta), which ranks 0.30 J/m² behind: electron barrier 1.39 eV, hole barrier 4.05 eV, dipole +1.18 eV and work of separation 2.05 J/m², with a bare work function of 3.50 eV for Ta₆S and Ta–O nearest across (its joined cell's furthest atom, of O, moved 2.47 Å; less sure, for a rearranged joined cell, a rearranged bare slab and the start of a reaction or of mixing)"], "bonding": "shortest distance across 2.01 Å (Ta–O, the film's atom first); contacts within 1.17 times their covalent radii and 0.7 Å of both atoms' shortest: Ta–O 10.5 per nm² at 2.01–2.41 Å, Ta–Ga 2.6 per nm² at 2.88–2.97 Å, Ta–Y 3.9 per nm² at 3.18–3.63 Å", "structure": {"cell_A": [[5.396, 0.0, 0.0], [0.0, 14.147, 0.0], [0.0, 0.0, 48.0]], "symbols": "O Y O Ga O Y O O Y O O Y O O Y O Ga O Y O O Y O Ga O Y O O Y O O Y O O Y O Ga O Y O O Y O Ga O Y O O Y O O Y O O Y O Ga O Y O O Y O Ga O Y O O Y O O Y O O Y O Ga O Y O O Y O Ga O Y O O Y O O Y O O Y O Ga O Y O O Y O Ga O Y O O Y O O Y O O Y O Ga O Y O Ta Ta S S Ta Ta Ta Ta Ta Ta Ta Ta Ta Ta Ta Ta S S Ta Ta Ta Ta Ta Ta Ta Ta Ta Ta Ta Ta S S Ta Ta Ta Ta Ta Ta Ta Ta Ta Ta Ta Ta S S Ta Ta Ta Ta Ta Ta Ta Ta Ta Ta", "substrate_atoms": 120, "positions_from_the_learned_potential_A": [[1.51, 6.77, 7.46], [2.26, 4.75, 7.74], [1.37, 2.82, 7.7], [2.21, 1.25, 8.19], [3.99, 1.38, 8.52], [5.18, 6.66, 9.11], [3.93, 4.74, 9.0], [1.18, 4.93, 9.56], [5.35, 3.0, 9.65], [1.27, 1.09, 9.88], [3.99, 6.8, 11.01], [2.69, 4.8, 11.17], [3.92, 2.92, 11.38], [1.21, 3.19, 11.68], [2.44, 1.34, 11.78], [1.4, 6.39, 12.4], [4.98, 6.58, 12.56], [4.01, 5.1, 13.16], [5.15, 3.15, 13.29], [4.2, 0.84, 13.62], [1.5, 1.51, 14.16], [2.45, 6.28, 14.5], [1.31, 4.33, 14.62], [2.28, 2.85, 15.23], [4.1, 3.04, 15.38], [5.15, 1.02, 15.95], [3.92, 6.24, 16.12], [1.22, 6.53, 16.35], [0.0, 4.61, 16.63], [1.31, 2.59, 16.8], [4.01, 1.34, 17.88], [2.7, 6.38, 18.05], [3.92, 4.47, 18.33], [1.22, 4.76, 18.56], [2.45, 2.9, 18.73], [1.4, 0.88, 19.3], [4.98, 1.08, 19.46], [4.01, 6.67, 20.06], [5.15, 4.72, 20.18], [4.2, 2.41, 20.52], [1.5, 3.09, 21.06], [2.45, 0.78, 21.39], [1.31, 5.9, 21.52], [2.28, 4.41, 22.1], [4.08, 4.61, 22.33], [5.12, 2.63, 22.9], [3.92, 0.8, 23.0], [1.2, 1.03, 23.24], [0.0, 6.22, 23.51], [1.32, 4.15, 23.72], [4.01, 2.89, 25.01], [2.65, 0.93, 24.85], [3.87, 6.06, 25.16], [1.18, 6.43, 25.47], [2.45, 4.52, 25.59], [1.04, 1.58, 26.3], [5.2, 3.07, 26.63], [3.8, 1.52, 27.31], [5.07, 6.23, 27.01], [2.71, 5.3, 27.78], [1.51, 13.84, 7.46], [2.26, 11.82, 7.74], [1.37, 9.89, 7.7], [2.21, 8.33, 8.19], [3.99, 8.45, 8.52], [5.18, 13.74, 9.11], [3.93, 11.81, 9.0], [1.18, 12.0, 9.56], [5.35, 10.07, 9.65], [1.27, 8.16, 9.88], [3.99, 13.87, 11.01], [2.69, 11.88, 11.17], [3.92, 10.0, 11.38], [1.21, 10.26, 11.68], [2.44, 8.41, 11.78], [1.4, 13.47, 12.4], [4.98, 13.65, 12.56], [4.01, 12.17, 13.16], [5.15, 10.22, 13.29], [4.2, 7.91, 13.62], [1.5, 8.59, 14.16], [2.45, 13.35, 14.5], [1.31, 11.4, 14.62], [2.28, 9.92, 15.23], [4.1, 10.11, 15.38], [5.15, 8.1, 15.95], [3.92, 13.31, 16.12], [1.22, 13.6, 16.35], [0.0, 11.69, 16.63], [1.31, 9.66, 16.8], [4.01, 8.41, 17.88], [2.7, 13.46, 18.05], [3.92, 11.54, 18.33], [1.22, 11.84, 18.56], [2.45, 9.97, 18.73], [1.4, 7.96, 19.3], [4.98, 8.15, 19.46], [4.01, 13.74, 20.06], [5.15, 11.79, 20.18], [4.2, 9.49, 20.52], [1.5, 10.16, 21.06], [2.45, 7.85, 21.39], [1.31, 12.98, 21.52], [2.29, 11.49, 22.1], [4.1, 11.69, 22.31], [5.16, 9.67, 22.8], [3.92, 7.84, 23.04], [1.23, 8.12, 23.28], [5.39, 13.26, 23.47], [1.37, 11.15, 23.7], [4.08, 10.01, 24.8], [2.7, 8.0, 24.96], [3.86, 13.28, 25.12], [1.21, 13.25, 25.4], [2.55, 11.57, 25.57], [1.47, 9.61, 26.62], [5.05, 9.88, 26.37], [4.11, 8.3, 26.86], [5.11, 13.77, 26.88], [4.47, 11.55, 27.09], [2.13, 5.11, 40.54], [5.17, 6.42, 39.74], [0.33, 9.98, 40.32], [2.41, 7.06, 39.29], [3.64, 10.35, 38.9], [0.98, 11.74, 38.37], [0.89, 8.7, 38.29], [0.97, 5.7, 37.36], [3.77, 7.75, 37.3], [2.31, 10.21, 36.38], [5.01, 10.29, 36.34], [3.79, 5.69, 35.51], [0.9, 7.78, 35.4], [3.61, 11.86, 34.49], [3.69, 8.71, 34.38], [0.98, 10.43, 33.74], [2.29, 6.67, 33.66], [3.19, 10.38, 32.62], [4.6, 6.45, 32.68], [2.18, 8.18, 31.69], [1.9, 5.11, 31.77], [5.01, 9.28, 31.36], [2.03, 11.07, 30.59], [0.21, 6.7, 30.12], [2.89, 6.35, 29.46], [1.24, 9.1, 28.8], [4.75, 11.3, 29.09], [3.92, 8.72, 28.85], [4.82, 12.18, 40.54], [2.47, 13.49, 39.74], [3.03, 2.91, 40.32], [5.11, 14.13, 39.29], [0.94, 3.27, 38.9], [3.68, 4.67, 38.37], [3.59, 1.63, 38.29], [3.67, 12.78, 37.36], [1.08, 0.67, 37.3], [5.0, 3.14, 36.38], [2.31, 3.22, 36.34], [1.1, 12.76, 35.51], [3.59, 0.71, 35.4], [0.91, 4.79, 34.49], [0.99, 1.64, 34.38], [3.68, 3.35, 33.74], [5.08, 13.7, 33.77], [0.54, 3.26, 32.63], [1.98, 13.55, 32.59], [4.63, 1.12, 32.01], [4.81, 12.15, 31.9], [1.95, 2.07, 30.99], [4.44, 4.11, 30.89], [3.35, 13.66, 30.06], [0.69, 13.73, 29.91], [4.66, 1.94, 29.25], [1.35, 4.02, 28.92], [1.94, 1.53, 28.16]], "relaxed_positions_A": [[1.51, 6.77, 7.46], [2.26, 4.75, 7.74], [1.37, 2.82, 7.7], [2.21, 1.25, 8.19], [3.99, 1.38, 8.52], [5.18, 6.66, 9.11], [3.93, 4.74, 9.0], [1.18, 4.93, 9.56], [5.35, 3.0, 9.65], [1.27, 1.09, 9.88], [3.99, 6.8, 11.01], [2.69, 4.8, 11.17], [3.92, 2.92, 11.38], [1.21, 3.19, 11.68], [2.44, 1.34, 11.78], [1.4, 6.39, 12.4], [4.98, 6.58, 12.56], [4.01, 5.1, 13.16], [5.15, 3.15, 13.29], [4.2, 0.84, 13.62], [1.5, 1.51, 14.16], [2.45, 6.28, 14.5], [1.31, 4.33, 14.62], [2.28, 2.85, 15.23], [4.1, 3.04, 15.38], [5.15, 1.02, 15.95], [3.92, 6.24, 16.12], [1.22, 6.53, 16.35], [0.0, 4.61, 16.63], [1.31, 2.59, 16.8], [4.01, 1.34, 17.88], [2.7, 6.38, 18.05], [3.92, 4.47, 18.33], [1.22, 4.76, 18.56], [2.45, 2.9, 18.73], [1.4, 0.88, 19.3], [4.98, 1.08, 19.46], [4.01, 6.67, 20.06], [5.15, 4.72, 20.18], [4.2, 2.41, 20.52], [1.5, 3.09, 21.06], [2.45, 0.78, 21.39], [1.31, 5.9, 21.52], [2.26, 4.42, 22.12], [4.08, 4.62, 22.29], [5.11, 2.63, 22.92], [3.93, 0.78, 22.96], [1.21, 1.03, 23.22], [-0.02, 6.21, 23.53], [1.3, 4.16, 23.71], [3.97, 2.91, 24.91], [2.68, 0.95, 24.85], [3.84, 6.05, 25.16], [1.15, 6.39, 25.49], [2.43, 4.49, 25.62], [1.13, 1.72, 26.26], [5.17, 3.04, 26.64], [3.85, 1.57, 27.23], [5.03, 6.19, 27.04], [2.72, 5.24, 27.78], [1.51, 13.84, 7.46], [2.26, 11.82, 7.74], [1.37, 9.89, 7.7], [2.21, 8.33, 8.19], [3.99, 8.45, 8.52], [5.18, 13.74, 9.11], [3.93, 11.81, 9.0], [1.18, 12.0, 9.56], [5.35, 10.07, 9.65], [1.27, 8.16, 9.88], [3.99, 13.87, 11.01], [2.69, 11.88, 11.17], [3.92, 10.0, 11.38], [1.21, 10.26, 11.68], [2.44, 8.41, 11.78], [1.4, 13.47, 12.4], [4.98, 13.65, 12.56], [4.01, 12.17, 13.16], [5.15, 10.22, 13.29], [4.2, 7.91, 13.62], [1.5, 8.59, 14.16], [2.45, 13.35, 14.5], [1.31, 11.4, 14.62], [2.28, 9.92, 15.23], [4.1, 10.11, 15.38], [5.15, 8.1, 15.95], [3.92, 13.31, 16.12], [1.22, 13.6, 16.35], [0.0, 11.69, 16.63], [1.31, 9.66, 16.8], [4.01, 8.41, 17.88], [2.7, 13.46, 18.05], [3.92, 11.54, 18.33], [1.22, 11.84, 18.56], [2.45, 9.97, 18.73], [1.4, 7.96, 19.3], [4.98, 8.15, 19.46], [4.01, 13.74, 20.06], [5.15, 11.79, 20.18], [4.2, 9.49, 20.52], [1.5, 10.16, 21.06], [2.45, 7.85, 21.39], [1.31, 12.98, 21.52], [2.28, 11.49, 22.12], [4.1, 11.69, 22.28], [5.15, 9.68, 22.86], [3.9, 7.85, 23.04], [1.21, 8.11, 23.26], [5.4, 13.26, 23.49], [1.38, 11.17, 23.71], [4.08, 10.02, 24.84], [2.66, 8.0, 24.99], [3.89, 13.31, 25.14], [1.24, 13.29, 25.38], [2.56, 11.58, 25.64], [1.48, 9.58, 26.5], [5.06, 9.86, 26.43], [4.08, 8.25, 26.84], [5.16, 13.78, 26.88], [4.52, 11.59, 27.07], [2.16, 5.09, 40.58], [5.2, 6.4, 39.77], [0.37, 9.96, 40.35], [2.44, 7.04, 39.32], [3.67, 10.33, 38.93], [1.02, 11.72, 38.4], [0.92, 8.68, 38.32], [1.0, 5.68, 37.39], [3.81, 7.73, 37.33], [2.34, 10.19, 36.41], [5.04, 10.27, 36.37], [3.83, 5.67, 35.54], [0.93, 7.76, 35.43], [3.64, 11.84, 34.52], [3.72, 8.69, 34.41], [1.01, 10.41, 33.77], [2.34, 6.64, 33.67], [3.2, 10.38, 32.62], [4.64, 6.38, 32.71], [2.15, 8.19, 31.71], [1.96, 5.07, 31.75], [4.97, 9.24, 31.36], [1.99, 11.05, 30.61], [0.17, 6.71, 30.16], [2.8, 6.39, 29.43], [1.2, 9.07, 28.84], [4.75, 11.27, 29.07], [3.86, 8.73, 28.8], [4.86, 12.16, 40.58], [2.5, 13.48, 39.77], [3.06, 2.89, 40.35], [5.14, 14.11, 39.32], [0.97, 3.26, 38.93], [3.71, 4.65, 38.4], [3.62, 1.61, 38.32], [3.7, 12.76, 37.39], [1.11, 0.65, 37.33], [5.04, 3.12, 36.41], [2.34, 3.2, 36.37], [1.13, 12.74, 35.54], [3.63, 0.69, 35.43], [0.94, 4.77, 34.52], [1.02, 1.62, 34.41], [3.71, 3.33, 33.77], [5.11, 13.66, 33.79], [0.55, 3.25, 32.63], [1.98, 13.51, 32.57], [4.65, 1.1, 32.02], [4.8, 12.13, 31.87], [1.97, 2.04, 31.01], [4.47, 4.06, 30.88], [3.35, 13.66, 30.02], [0.71, 13.71, 29.92], [4.71, 1.92, 29.26], [1.34, 4.01, 29.01], [1.98, 1.53, 28.18]], "largest_force_eV_per_A": 0.052}, "notes_on_the_results": {"warnings": ["The joined cell has rearranged, moving an atom of O in Y₃GaO₆ by 2.0 Å and an atom of Ta in Ta₆S by 1.2 Å, and another search could end elsewhere.", "The crystals have begun to react or mix, and the values include that. These atoms have lost at least half of their shortest bonds to their own crystal, and are bonded to the other: 1 O of Y₃GaO₆ (from Ga to Ta)."]}, "run_times": ["structure search with the learned potential PET-MAD and D3 (176 atoms): 568 s on 16 vCPUs (AMD EPYC).", "r²SCAN+rVV10 potentials and edges of a bulk crystal in our DFT code (20 atoms): 9 s on 16 vCPUs (AMD EPYC).", "HSE06 band edges of a bulk crystal in our DFT code (20 atoms): 7 s on 60 vCPUs (AMD EPYC).", "r²SCAN+rVV10 relaxation of a slab in our DFT code, 5 runs (56 to 176 atoms): 92 to 1,164 s each on 16 vCPUs (AMD EPYC, Intel Xeon).", "r²SCAN+rVV10 single point of a slab in our DFT code, 5 runs (56 to 176 atoms): 36 to 351 s each on 16 vCPUs (AMD EPYC)."]}